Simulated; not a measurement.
{"property": "nucleation of a metal on a surface: a small cluster, flat against heaped", "metal": "Au", "atoms": 5, "substrate": "Ag(111)", "series": ["Au clusters on Ag(111), by the number of atoms", "Clusters of 5 atoms on Ag(111), by the metal", "Clusters of 5 Au atoms, by the substrate"], "slab": "The slab was cut from the bulk crystal, and its lowest 32 atoms are held. Its cell has 64 atoms.", "method": "Plane-wave PAW DFT, with a dipole correction, a 3×3 k-mesh and 0.15 eV of Gaussian smearing, from which the energies are extrapolated to none. r²SCAN+rVV10 (cutoff 450 eV) chose the structures. RPBE (420 eV) and PBEsol (420 eV) relaxed those again wherever they give a value, with no wider search. Each of these has its own lattice constant. In the DFT code each final energy had a search for lower electronic states with collinear spins, which doesn't try every magnetic order. There is no spin–orbit, zero-point or thermal term, and no vibrations were calculated. The free atom is in each method's lowest state, which needn't be the real atom's.", "search": "The learned potentials PET-MAD-S v1.6.0 and PET-OMat-S v1.0.0 (with D3) relaxed 200 random, grown and altered starts, and any that split or came within 4.3 Å of its periodic image was dropped. r²SCAN+rVV10 at 450 eV on a 2×2 k-mesh shifted off Γ began to relax 22 of their low structures, and went on with 5, of which 3 had the full settings. A potential also chose some of the relaxations' steps, but every structure here ends on DFT's own forces (at most 0.06 eV/Å, or 0.08 in the other relaxed methods).", "definitions": "A cluster is heaped if an atom sits on top of others, or stands over 1.2 Å above one and clearly further from the slab, so an upright one counts. Any other is called flat, and can be tilted, puckered or even three-dimensional. Either may be a saddle. One under which a bond of the slab has parted counts apart, as reacted. Reactions, alloying and defects weren't searched for. But for their difference, the energies are of the lower of flat and heaped, and a positive binding is a gain.", "known_errors": "This method missed our own marks against measurements. In r²SCAN+rVV10, dimers' binding on metals had a median error of 47% (0.09 eV; always guessing the measured median gives 34%), too strong in 6 of 14, with the right sign in 10 of 11 changes over 0.1 eV. Lone atoms' binding, nearly all on metals, had a median error of 26% (0.53 eV; always guessing the measured median gives 15%), too strong in 21 of 26, with the right sign in 48 of 62 changes over 0.1 eV. Whether the flat cluster of six is the lower gave the observed wetting in 50 of 59 pairs, and wrongly said 'wets' in 9 and 'does not wet' in 0, while guessing that metals alone are wetted gets 50. No nitride, silica or passivated face was among these. A search of twice the effort from another seed, on 25 random pairs of this sort, ended over 0.1 eV lower for 8 of 129 structures and as much higher for 1 (by at most 1.2 eV, or 11% of that one's binding against free atoms). It found 6 forms that the first hadn't, and missed 3. With a denser mesh (and a metal one layer thicker) or a wider sheet, the binding per atom of 12 clusters of four against free atoms moved by at most 0.09 eV (2%). Heaped less flat moved by at most 0.11 eV (10% of its mean size), but for one case whose new search missed the lowest heap, by 2.0 eV.", "doubts": ["Some of these results are doubtful; see the notes after them."], "energies_eV": {"heaped less flat, for the whole cluster (positive if flat is lower)": {"r²SCAN+rVV10": 0.42, "RPBE": 0.16, "PBEsol": 0.36}, "binding per atom, against lone adatoms": {"r²SCAN+rVV10": 0.27, "RPBE": 0.09, "PBEsol": 0.29}, "binding of the last atom, against a lone adatom": {"r²SCAN+rVV10": 0.48, "RPBE": 0.21, "PBEsol": 0.52}, "energy per atom over the bulk metal": {"r²SCAN+rVV10": 0.45, "RPBE": 0.24, "PBEsol": 0.46}, "binding per atom, against free atoms": {"r²SCAN+rVV10": 3.37, "RPBE": 2.22, "PBEsol": 3.27}, "binding against two clusters, of 3 and 2 atoms": {"r²SCAN+rVV10": 0.67, "RPBE": 0.21, "PBEsol": 0.73}}, "agreement_on_the_sign": {"heaped less flat, for the whole cluster (positive if flat is lower)": "all 3 methods agree", "binding per atom, against lone adatoms": "all 3 methods agree"}, "structures_in_r²SCAN+rVV10": {"surface_cell_ang": [[11.53, 0.0], [5.77, 9.99]], "flat": {"shape": "planar", "raised_atoms": 0, "distances_between_neighbours_ang": [2.74, 2.74, 2.77, 2.8, 2.8, 2.84, 2.84], "each_atom's_nearest_in_the_slab_ang": ["Ag 2.73, Ag 2.73, Ag 2.76", "Ag 2.76, Ag 2.76, Ag 2.81", "Ag 2.79, Ag 2.91, Ag 2.91", "Ag 2.73, Ag 2.73, Ag 2.76", "Ag 2.76, Ag 2.76, Ag 2.81"], "heights_over_the_clean_slab's_highest_atom_but_H_ang": [2.12, 2.14, 2.24, 2.12, 2.14], "largest_move_of_a_slab_atom_but_H_ang": 0.14, "bader_charge_e": -0.91, "atoms'_Hirshfeld_moments_muB": [0.0, 0.0, 0.0, 0.0, 0.0], "moment_of_the_cell_muB": 0.0, "work_function_eV": 4.75, "binding_within_the_cluster_lifted_off_and_frozen_eV": 8.99, "binding_of_that_frozen_cluster_to_the_slab_eV": 7.84, "distance_to_its_periodic_image_ang": 6.1, "atoms_from_its_middle_ang": ["Au 2.74 0.97 -0.03", "Au -1.39 -1.47 -0.01", "Au 0.00 1.00 0.09", "Au -2.74 0.98 -0.03", "Au 1.39 -1.48 -0.01"], "nearest_slab_atoms_ang": ["Ag 1.44 0.16 -2.29", "Ag -1.44 0.16 -2.29", "Ag -2.91 2.72 -2.13", "Ag 2.90 2.72 -2.13", "Ag 4.36 0.15 -2.10", "Ag -4.36 0.15 -2.10", "Ag 2.92 -2.37 -2.12", "Ag -2.92 -2.37 -2.12", "Ag 0.00 -2.44 -2.20", "Ag 0.00 2.71 -2.11"]}, "heaped": {"shape": "three-dimensional", "raised_atoms": 1, "distances_between_neighbours_ang": [2.72, 2.72, 2.73, 2.73, 2.87, 2.88, 2.92, 2.92], "each_atom's_nearest_in_the_slab_ang": ["Ag 2.73, Ag 2.74, Ag 2.79", "Ag 2.73, Ag 2.74, Ag 2.78", "Ag 4.36", "Ag 2.72, Ag 2.74, Ag 2.78", "Ag 2.73, Ag 2.74, Ag 2.79"], "heights_over_the_clean_slab's_highest_atom_but_H_ang": [2.12, 2.11, 3.91, 2.11, 2.12], "largest_move_of_a_slab_atom_but_H_ang": 0.19, "bader_charge_e": -0.82, "atoms'_Hirshfeld_moments_muB": [0.0, 0.0, 0.0, 0.0, 0.0], "moment_of_the_cell_muB": 0.0, "work_function_eV": 4.81, "binding_within_the_cluster_lifted_off_and_frozen_eV": 8.09, "binding_of_that_frozen_cluster_to_the_slab_eV": 8.32, "distance_to_its_periodic_image_ang": 7.6, "atoms_from_its_middle_ang": ["Au 0.55 -1.98 -0.35", "Au -1.98 -0.52 -0.37", "Au -0.01 0.01 1.44", "Au -0.54 1.98 -0.37", "Au 1.99 0.51 -0.35"], "nearest_slab_atoms_ang": ["Ag 0.76 1.29 -2.66", "Ag -0.74 -1.30 -2.66", "Ag -0.72 3.78 -2.42", "Ag -3.63 -1.27 -2.42", "Ag 0.74 -3.78 -2.41", "Ag 3.64 1.25 -2.41", "Ag -2.21 1.28 -2.48", "Ag 2.22 -1.28 -2.48"]}}, "lone_adatom": {"binding_against_the_free_atom_eV": {"r²SCAN+rVV10": 3.1, "RPBE": 2.13, "PBEsol": 2.98}, "in_r²SCAN+rVV10": {"each_atom's_nearest_in_the_slab_ang": ["Ag 2.69, Ag 2.69, Ag 2.69"], "heights_over_the_clean_slab's_highest_atom_but_H_ang": [2.05], "largest_move_of_a_slab_atom_but_H_ang": 0.07, "bader_charge_e": -0.31, "atoms'_Hirshfeld_moments_muB": [0.0], "moment_of_the_cell_muB": 0.0, "work_function_eV": 4.52}}, "free_atom's_unpaired_electrons": {"r²SCAN+rVV10": 1.0, "RPBE": 1.0, "PBEsol": 1.0}, "bulk_metal_cohesive_energy_eV": {"r²SCAN+rVV10": 3.82, "RPBE": 2.46, "PBEsol": 3.73}, "clean_slab_in_r²SCAN+rVV10": {"work_function_eV": 4.53}, "other_runs": "Those of the lone adatom, the clean slab and the other references are in this pair's record of two atoms, and each smaller cluster's in its own.", "notes_on_the_results": {"doubts": ["With 4 and 5 Au a learned potential gave a lower structure that came too near its periodic image, such as an endless chain, so a larger cell may hold a lower and longer shape."]}, "run_times": ["search for a cluster's structures on the learned potential PET-MAD-S v1.6.0 (69 atoms): 323 s on 8 vCPUs (Intel Xeon).", "search for a cluster's structures on the learned potential PET-OMat-S v1.0.0 (69 atoms): 231 s on 8 vCPUs (AMD EPYC).", "r²SCAN+rVV10 points of a first look at a cluster (first steps chosen on PET-MAD-S v1.6.0, corrected to them), in the DFT code, 12 runs (69 atoms): 106 to 278 s each on 8 vCPUs (AMD EPYC, AMD EPYC 9755, Intel Xeon).", "r²SCAN+rVV10 points of a first look at a cluster (first steps chosen on PET-OMat-S v1.0.0, corrected to them), in the DFT code, 10 runs (69 atoms): 104 to 197 s each on 8 vCPUs (AMD EPYC, AMD EPYC 9755, Intel Xeon).", "r²SCAN+rVV10 points that relax a cluster, with the search for lower states (first steps chosen on PET-OMat-S v1.0.0, corrected to them), in the DFT code, 3 runs (69 atoms): 402 to 484 s each on 16 vCPUs (AMD EPYC).", "RPBE points that relax a cluster, with the search for lower states (first steps chosen on PET-OMat-S v1.0.0, corrected to them), in the DFT code, 2 runs (69 atoms): 339 to 453 s each on 16 vCPUs (AMD EPYC 9755, Intel Xeon).", "PBEsol points that relax a cluster, with the search for lower states (first steps chosen on PET-OMat-S v1.0.0, corrected to them), in the DFT code, 2 runs (69 atoms): 384 to 529 s each on 16 vCPUs (Intel Xeon, Intel Xeon 6975P-C).", "r²SCAN+rVV10 single points of a cluster lifted off its slab, with the search for lower states, in the DFT code, 2 runs (5 atoms): 83 to 193 s each on 8 vCPUs (AMD EPYC 9755, Intel Xeon)."]}